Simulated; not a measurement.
{"formula": "RbLaP4O12", "space_group": "P2_1", "property": "orbital make-up of the electronic states", "method": {"name": "r²SCAN, with Löwdin's projections of the states", "program": "our DFT code", "known_error": "In our tests on 61 crystals, our DFT code and VASP agreed within 0.05 eV on a centre and 1 point on a share nine times in ten, but another choice of orbitals often changes a share by 10 to 60% of itself, and typically moves a centre by 0.1 eV, or by 0.3 for an early metal's d and 0.7 for a metal's p."}, "notes": ["Our DFT code projects the states on free atoms' orbitals, made orthogonal by Löwdin's method, and our own script averages over energy, so counts and shares are approximate.", "A shell's centre is the mean energy of the middle 80% of its filled states, over all its element's atoms, and its marks are the means around their 10% and 90% points. Its count includes its share of the bonds, so a formally empty shell has one too.", "Energies are from the valence-band top, and states are counted down to −12 eV, or −17 for Rb 4p. A shell may have gaps between its marks, so its centre is a mean and needn't be a level. Weight in a distant band can pull a mark far out, and the centre too.", "The shares of the highest filled and the lowest empty state are means over any states that are degenerate with them. Those within 0.3 eV can differ, since a flatter band nearby can outweigh that state.", "The rest of the states lies in shells that aren't named, such as most elements' outer s, or in no orbital, as between the atoms. Most metals' empty p shells aren't projected on, so their neighbours' counts and shares take in part of that weight.", "The d shell of La is wide enough to take in part of the neighbours' states, so its weight in the filled states can be too high.", "The f shell of La is empty in the free atom, so its count is mixed in from other states, and its weight in the filled states depends much on the projection.", "r²SCAN puts the empty f levels of La too low, so their share of the lowest empty states can be too high.", "These states are calculated without spin–orbit coupling, which would split Rb 4p.", "The remaining notes are on the crystal's structure and ground state.", "The gap in r²SCAN is typically 20 to 30% too narrow, by our tests."], "caution": "Some of these results are doubtful; see the notes after them.", "structure": {"cell": {"a": 7.395, "b": 8.552, "c": 8.199, "beta": 92.04}, "sites": [["Rb", "2a", 0.225, -0.0021, 0.2817], ["La", "2a", 0.2663, 0.7085, 0.7575], ["P", "2a", 0.0652, 0.0857, 0.8999], ["P", "2a", 0.1247, 0.4578, 0.3913], ["P", "2a", 0.3946, 0.2859, 0.8965], ["P", "2a", 0.4991, 0.5641, 0.3748], ["O", "2a", 0.0401, 0.305, 0.3482], ["O", "2a", 0.0441, 0.5918, 0.2719], ["O", "2a", 0.0621, 0.6191, 0.9675], ["O", "2a", 0.1163, 0.5167, 0.5615], ["O", "2a", 0.1803, 0.9443, 0.9234], ["O", "2a", 0.1874, 0.2371, 0.8703], ["O", "2a", 0.3303, 0.4514, 0.3378], ["O", "2a", 0.3352, 0.9649, 0.6199], ["O", "2a", 0.4101, 0.4457, 0.827], ["O", "2a", 0.4575, 0.2556, 0.0682], ["O", "2a", 0.4669, 0.6638, 0.5201], ["O", "2a", 0.491, 0.6679, 0.2128]], "relaxed_in": "r²SCAN", "starting_structure": "a guess, made by putting other elements into another crystal's structure, and relaxing or resizing it with learned potentials"}, "values": {"filled_shells": {"Rb 4p": {"electrons_per_atom": 6.0, "centre_eV": -7.96, "lower_mark_eV": -8.1, "upper_mark_eV": -7.7}, "La 5d": {"electrons_per_atom": 1.0, "centre_eV": -3.52, "lower_mark_eV": -5.9, "upper_mark_eV": -1.0}, "La 4f": {"electrons_per_atom": 0.2, "centre_eV": -2.24, "lower_mark_eV": -5.2, "upper_mark_eV": -0.5}, "P 3p": {"electrons_per_atom": 1.1, "centre_eV": -5.56, "lower_mark_eV": -10.1, "upper_mark_eV": -1.9}, "O 2p": {"electrons_per_atom": 5.0, "centre_eV": -2.72, "lower_mark_eV": -6.9, "upper_mark_eV": -0.5}}, "shares_within_0.3_eV_of_the_valence_band_top_percent": {"O 2p": 97, "P 3p": 1, "the rest": 2}, "shares_within_0.3_eV_of_the_conduction_band_bottom_percent": {"La 4f": 97, "La 5d": 1, "O 2p": 1, "the rest": 1}, "shares_of_the_highest_filled_state_percent": {"O 2p": 97, "P 3p": 1, "the rest": 2}, "shares_of_the_lowest_empty_state_percent": {"La 4f": 97, "the rest": 2}}, "ground_state": {"method": "r²SCAN", "program": "our DFT code", "energy_above_hull_meV_per_atom": 0, "magnetic_order": "none"}, "notes_on_the_results": {"notes": ["What a shell has below the lowest energy that is counted, as in the 2s bands of N, O and F, is left out, so its count can be short. That limit may run through a band here, so the marks and centres of P 3p may depend on it.", "The highest energy at which Rb 4p holds most of the states is −7.81 eV, with no empty range between that and the next filled states."]}, "run_times": {"this_property": ["Our DFT code, r²SCAN single point with density of states (36 atoms, 36 k-points, 392-point k-mesh for the density of states): 2.7 min on 16 vCPUs (Intel Xeon)."]}}